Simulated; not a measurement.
{"series": "Wet etching by OH⁻, with 3 further water molecules: Si(OH)₃ bound to N", "what_changes": "the group that leaves", "about": "These values are gathered from the members' own records, and the series may have further members that aren't given here. A pair of members is compared in the methods that have both. The methods disagree on it if two put it in opposite orders, each by more than any stated margin, and it's otherwise too close to tell if one is within that margin. Signs are counted likewise. A percentage is null where the mean size is within the margin. Agreement between methods doesn't show that they're right.", "quantities": [{"quantity": "the free-energy barrier at 25 °C, in kJ/mol, as the largest rise from the separate reactants, their complex or an intermediate", "methods_and_checks": ["Each cluster is a free molecule, whose name gives the bond that breaks after a dash, or as atoms 1 and 2 of its SMILES, and one step's rate isn't a film's etch rate. The functionals' values are def2-TZVPD single points by PySCF 2.15.1, in SMD water unless another continuum is named, on B3LYP-D4's structures, which a learned potential proposed, and with B3LYP-D4's vibrations. Any CCSD(T) is Psi4 1.11's DLPNO, with MP2's correction to the basis limit and ωB97M-V's solvation. The separate reactants are the cluster alone, and the etchant with its waters, each at 1 mol/L but for water, which is pure. Every method's barrier is along the path whose top is the lowest found by ωB97M-V, though it may start from a minimum beside that path, and every method's highest free energy is on that same path, which needn't be the lowest by the other methods. These calculations missed their check against measurements. ωB97M-V's barriers are 13 kJ/mol (17%) off on average for molecules in water, and order 49 of 53 clearly different pairs rightly, but its differences are about as far off as the measured ones are large. Against films' etch rates it's 27 kJ/mol (30%) off for Si, Ge and their compounds, and 44 (54%) too low for metals' oxides. It orders only 24 of 35 clear pairs of films rightly, and wrongly makes nitride faster than silica in dilute HF, and Ge slower than Si in H₂O₂.", "Water's own path also runs in such a bath, so a barrier above water's doesn't mean that this etchant slows the step."], "members": [{"member": "Si(OH)₃–NH₂", "note": "Associative.", "ωB97M-V": 46.8, "PBE0-D3(BJ)": 52.6, "r²SCAN-D4": 50.9, "LC-ωPBE-D3(BJ)": 48.3, "ωB97M-V in C-PCM": 50.0}, {"member": "Si(OH)₃–NHSiH₃", "note": "Associative.", "ωB97M-V": 56.9, "PBE0-D3(BJ)": 59.8, "r²SCAN-D4": 52.4, "LC-ωPBE-D3(BJ)": 55.4, "CCSD(T)": 60.0, "ωB97M-V in C-PCM": 58.8}, {"member": "Si(OH)₃–N(SiH₃)₂", "note": "Associative.", "ωB97M-V": 68.6, "PBE0-D3(BJ)": 75.4, "r²SCAN-D4": 71.1, "LC-ωPBE-D3(BJ)": 78.5, "CCSD(T)": 69.8, "ωB97M-V in C-PCM": 65.9}, {"member": "Si(OH)₃–NHSi(NH₂)₃", "note": "Associative.", "ωB97M-V": 54.9, "PBE0-D3(BJ)": 53.6, "LC-ωPBE-D3(BJ)": 57.1, "ωB97M-V in C-PCM": 55.7}, {"member": "Si(OH)₃–NHSi(OH)₃", "note": "Associative.", "ωB97M-V": 47.5, "PBE0-D3(BJ)": 51.6, "r²SCAN-D4": 48.2, "LC-ωPBE-D3(BJ)": 46.2, "ωB97M-V in C-PCM": 48.4}, {"member": "Si(OH)₃–NHSiF₃", "note": "Associative.", "ωB97M-V": 58.7, "PBE0-D3(BJ)": 67.4, "r²SCAN-D4": 63.4, "LC-ωPBE-D3(BJ)": 65.1, "ωB97M-V in C-PCM": 59.1}, {"member": "Si(OH)₃–NHSi(CH₃)₃", "note": "Associative.", "ωB97M-V": 56.3, "PBE0-D3(BJ)": 60.5, "r²SCAN-D4": 53.0, "LC-ωPBE-D3(BJ)": 56.6, "ωB97M-V in C-PCM": 55.7}, {"member": "Si(OH)₃–NHCH₃", "note": "Associative.", "ωB97M-V": 47.2, "PBE0-D3(BJ)": 53.3, "r²SCAN-D4": 51.9, "LC-ωPBE-D3(BJ)": 49.6, "CCSD(T)": 49.5, "ωB97M-V in C-PCM": 50.1}, {"member": "Si(OH)₃–N(CH₃)₂", "note": "Associative.", "ωB97M-V": 48.2, "PBE0-D3(BJ)": 54.3, "r²SCAN-D4": 46.5, "LC-ωPBE-D3(BJ)": 50.5, "ωB97M-V in C-PCM": 42.2}, {"member": "Si(OH)₃–N(CH₃)SiH₃", "note": "Associative.", "ωB97M-V": 58.5, "PBE0-D3(BJ)": 68.3, "r²SCAN-D4": 62.6, "LC-ωPBE-D3(BJ)": 62.8, "ωB97M-V in C-PCM": 60.8}, {"member": "Si(OH)₃–NHBH₂", "note": "Associative.", "ωB97M-V": 68.8, "PBE0-D3(BJ)": 74.8, "r²SCAN-D4": 73.3, "LC-ωPBE-D3(BJ)": 79.5, "CCSD(T)": 68.7, "ωB97M-V in C-PCM": 63.7}]}, {"quantity": "the path's highest free energy above the separate reactants at 25 °C, in kJ/mol", "methods_and_checks": ["Each cluster is a free molecule, whose name gives the bond that breaks after a dash, or as atoms 1 and 2 of its SMILES, and one step's rate isn't a film's etch rate. The functionals' values are def2-TZVPD single points by PySCF 2.15.1, in SMD water unless another continuum is named, on B3LYP-D4's structures, which a learned potential proposed, and with B3LYP-D4's vibrations. Any CCSD(T) is Psi4 1.11's DLPNO, with MP2's correction to the basis limit and ωB97M-V's solvation. The separate reactants are the cluster alone, and the etchant with its waters, each at 1 mol/L but for water, which is pure. Every method's barrier is along the path whose top is the lowest found by ωB97M-V, though it may start from a minimum beside that path, and every method's highest free energy is on that same path, which needn't be the lowest by the other methods. These calculations missed their check against measurements. ωB97M-V's barriers are 13 kJ/mol (17%) off on average for molecules in water, and order 49 of 53 clearly different pairs rightly, but its differences are about as far off as the measured ones are large. Against films' etch rates it's 27 kJ/mol (30%) off for Si, Ge and their compounds, and 44 (54%) too low for metals' oxides. It orders only 24 of 35 clear pairs of films rightly, and wrongly makes nitride faster than silica in dilute HF, and Ge slower than Si in H₂O₂.", "Water's own path also runs in such a bath, so a barrier above water's doesn't mean that this etchant slows the step."], "members": [{"member": "Si(OH)₃–NH₂", "ωB97M-V": 41.7, "PBE0-D3(BJ)": 45.2, "r²SCAN-D4": 38.9, "LC-ωPBE-D3(BJ)": 48.3, "CCSD(T)": 44.3, "ωB97M-V in C-PCM": 43.4}, {"member": "Si(OH)₃–NHSiH₃", "ωB97M-V": 46.2, "PBE0-D3(BJ)": 45.8, "r²SCAN-D4": 35.6, "LC-ωPBE-D3(BJ)": 49.3, "CCSD(T)": 50.0, "ωB97M-V in C-PCM": 45.4}, {"member": "Si(OH)₃–N(SiH₃)₂", "ωB97M-V": 50.2, "PBE0-D3(BJ)": 53.8, "r²SCAN-D4": 46.2, "LC-ωPBE-D3(BJ)": 64.6, "CCSD(T)": 53.0, "ωB97M-V in C-PCM": 43.4}, {"member": "Si(OH)₃–NHSi(NH₂)₃", "ωB97M-V": 54.9, "PBE0-D3(BJ)": 53.6, "r²SCAN-D4": 46.1, "LC-ωPBE-D3(BJ)": 57.1, "ωB97M-V in C-PCM": 55.7}, {"member": "Si(OH)₃–NHSi(OH)₃", "ωB97M-V": 31.6, "PBE0-D3(BJ)": 32.1, "r²SCAN-D4": 24.2, "LC-ωPBE-D3(BJ)": 36.7, "ωB97M-V in C-PCM": 26.2}, {"member": "Si(OH)₃–NHSiF₃", "ωB97M-V": 36.2, "PBE0-D3(BJ)": 41.9, "r²SCAN-D4": 34.7, "LC-ωPBE-D3(BJ)": 47.1, "ωB97M-V in C-PCM": 32.2}, {"member": "Si(OH)₃–NHSi(CH₃)₃", "ωB97M-V": 51.9, "PBE0-D3(BJ)": 54.0, "r²SCAN-D4": 42.7, "LC-ωPBE-D3(BJ)": 56.2, "ωB97M-V in C-PCM": 54.9}, {"member": "Si(OH)₃–NHCH₃", "ωB97M-V": 43.0, "PBE0-D3(BJ)": 46.8, "r²SCAN-D4": 39.5, "LC-ωPBE-D3(BJ)": 49.6, "CCSD(T)": 45.7, "ωB97M-V in C-PCM": 42.9}, {"member": "Si(OH)₃–N(CH₃)₂", "ωB97M-V": 40.9, "PBE0-D3(BJ)": 45.8, "r²SCAN-D4": 30.0, "LC-ωPBE-D3(BJ)": 47.0, "ωB97M-V in C-PCM": 42.2}, {"member": "Si(OH)₃–N(CH₃)SiH₃", "ωB97M-V": 44.9, "PBE0-D3(BJ)": 52.1, "r²SCAN-D4": 43.1, "LC-ωPBE-D3(BJ)": 53.8, "ωB97M-V in C-PCM": 41.8}, {"member": "Si(OH)₃–NHBH₂", "ωB97M-V": 55.4, "PBE0-D3(BJ)": 58.9, "r²SCAN-D4": 53.9, "LC-ωPBE-D3(BJ)": 71.4, "CCSD(T)": 55.0, "ωB97M-V in C-PCM": 46.7}], "agreement": {"margin": 4.0, "all methods": {"on_each_member's_sign": {"agree": 11, "disagree": 0}, "on_each_pair's_order": {"agree": 23, "disagree": 5, "too_close_to_tell": 27}}, "PBE0-D3(BJ) against ωB97M-V": {"on_each_member's_sign": {"agree": 11, "disagree": 0}, "on_each_pair's_order": {"agree": 33, "disagree": 0, "too_close_to_tell": 22}, "mean_difference": 3.01, "mean_absolute_difference_as_percent_of_the_mean_size": 7.3, "mean_absolute_difference_in_changes_between_members_as_percent_of_their_mean_size": 33.8}, "r²SCAN-D4 against ωB97M-V": {"on_each_member's_sign": {"agree": 11, "disagree": 0}, "on_each_pair's_order": {"agree": 33, "disagree": 1, "too_close_to_tell": 21}, "mean_difference": -5.64, "mean_absolute_difference_as_percent_of_the_mean_size": 12.5, "mean_absolute_difference_in_changes_between_members_as_percent_of_their_mean_size": 49.2}, "LC-ωPBE-D3(BJ) against ωB97M-V": {"on_each_member's_sign": {"agree": 11, "disagree": 0}, "on_each_pair's_order": {"agree": 33, "disagree": 1, "too_close_to_tell": 21}, "mean_difference": 7.65, "mean_absolute_difference_as_percent_of_the_mean_size": 16.9, "mean_absolute_difference_in_changes_between_members_as_percent_of_their_mean_size": 57.5}, "ωB97M-V in C-PCM against ωB97M-V": {"on_each_member's_sign": {"agree": 11, "disagree": 0}, "on_each_pair's_order": {"agree": 32, "disagree": 0, "too_close_to_tell": 23}, "mean_difference": -2.01, "mean_absolute_difference_as_percent_of_the_mean_size": 7.2, "mean_absolute_difference_in_changes_between_members_as_percent_of_their_mean_size": 50.7}, "CCSD(T) against ωB97M-V": {"on_each_member's_sign": {"agree": 5, "disagree": 0}, "on_each_pair's_order": {"agree": 6, "disagree": 0, "too_close_to_tell": 4}, "mean_difference": 2.3, "mean_absolute_difference_as_percent_of_the_mean_size": 5.2, "mean_absolute_difference_in_changes_between_members_as_percent_of_their_mean_size": 24.9}}}]}